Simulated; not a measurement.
{"material": "amorphous Si₆₂Al₃₈ oxynitride with 29% N", "family": "silicate, aluminate and oxynitride glasses", "design": {"Al": 38, "Mg": 0, "Sr": 0, "La": 0, "Y": 0, "Sc": 0, "Ta": 0, "Ti": 0, "nitrogen": 29}, "nominal_atomic_percent": {"Si": 24.02, "Al": 14.72, "O": 43.49, "N": 17.76}, "method": "One small cell of this glass, which a learned potential quenched from the melt. r²SCAN in the DFT code relaxed the atoms without spin, in a cell whose volume the potential had set, and HSE06 was run on the result. A gap lies between a cell's highest filled and lowest empty levels at Γ, so tail and defect states count. The formation energy is from the elements' crystals and O₂ and N₂ molecules, with no correction. The quench is many orders of magnitude faster than any real melt's, and the glass has no hydrogen or pores, so a deposited film may be denser or lighter. This composition may crystallise, unmix or lose nitrogen when it is really melted.", "check_against_measurements": "None of these values has been checked against measurements.", "atoms_in_the_cell": {"Al": 12, "N": 14, "O": 35, "Si": 19}, "shows_crystalline_order": false, "formation_energy_ev_per_atom": -2.383, "r2scan_gap_ev": 3.057, "hse06_gap_ev": 3.974, "relaxation": {"converged": true, "steps": 11, "energy_change_ev": -0.125, "largest_force_left_ev_per_angstrom": 0.035}, "structure_from_the_learned_potential": {"cubic_cell_side_angstrom": 9.966, "positions_angstrom": {"Al": [[0.301, 3.457, 8.227], [5.962, 5.406, 3.336], [7.035, 3.586, 0.062], [6.573, 7.982, 3.773], [3.529, 2.07, 6.677], [3.105, 3.137, 9.703], [3.027, 9.02, 0.225], [8.132, 8.666, 0.618], [6.008, 6.582, 0.556], [5.261, 1.012, 8.277], [0.752, 8.074, 8.902], [4.578, 9.153, 5.81]], "N": [[3.576, 6.08, 5.758], [4.403, 6.993, 9.658], [2.1, 7.118, 7.971], [1.935, 1.183, 6.553], [9.544, 1.726, 7.992], [5.217, 9.166, 4.074], [3.019, 2.55, 1.511], [1.767, 7.465, 0.52], [5.413, 7.883, 7.025], [9.376, 4.577, 4.504], [0.54, 6.873, 5.687], [2.592, 0.743, 3.72], [2.78, 8.686, 5.684], [8.321, 5.306, 7.077]], "O": [[1.676, 2.487, 8.898], [7.937, 9.861, 1.903], [9.033, 7.355, 1.254], [1.026, 2.979, 3.234], [6.164, 6.817, 2.289], [0.831, 4.38, 6.854], [8.185, 2.101, 0.536], [3.802, 9.558, 1.656], [7.206, 5.438, 9.785], [3.654, 3.338, 5.559], [5.062, 1.656, 2.943], [6.019, 6.46, 4.761], [7.155, 4.25, 3.056], [9.068, 9.612, 9.466], [6.635, 8.079, 9.719], [8.433, 2.118, 3.327], [0.319, 9.539, 4.977], [0.773, 7.766, 3.142], [2.808, 4.834, 9.568], [9.463, 4.477, 9.376], [6.994, 3.253, 8.297], [4.437, 9.54, 9.017], [0.543, 5.377, 2.024], [4.803, 0.795, 6.575], [7.278, 3.265, 5.566], [5.702, 5.025, 6.926], [0.45, 1.091, 1.78], [9.232, 7.157, 8.713], [4.457, 4.397, 3.345], [6.891, 0.715, 8.629], [4.148, 2.378, 8.426], [2.053, 5.097, 4.046], [1.65, 9.747, 9.007], [8.255, 7.961, 4.261], [5.499, 3.538, 0.986]], "Si": [[8.08, 3.499, 4.141], [1.803, 1.77, 2.518], [0.558, 6.994, 1.732], [5.192, 6.388, 6.225], [1.868, 0.079, 5.208], [4.521, 2.982, 2.196], [8.601, 5.698, 8.761], [8.398, 1.077, 9.013], [7.065, 4.14, 6.942], [9.76, 5.331, 6.033], [3.387, 4.684, 4.788], [2.788, 6.412, 9.363], [2.229, 7.174, 6.266], [4.211, 0.204, 3.11], [9.854, 8.018, 4.515], [0.713, 4.531, 3.39], [1.181, 1.099, 8.062], [5.263, 8.128, 8.697], [8.78, 1.27, 1.989]]}}, "structure_relaxed_by_dft": {"cubic_cell_side_angstrom": 9.966, "positions_angstrom": {"Al": [[0.199, 3.412, 8.258], [5.999, 5.407, 3.351], [7.188, 3.598, 0.012], [6.581, 7.998, 3.81], [3.527, 2.1, 6.652], [3.066, 3.165, 9.691], [3.067, 8.985, 0.219], [8.124, 8.646, 0.645], [5.95, 6.615, 0.578], [5.292, 1.082, 8.258], [0.719, 8.1, 8.927], [4.59, 9.174, 5.823]], "N": [[3.578, 6.095, 5.749], [4.353, 7.072, 9.689], [2.099, 7.166, 7.974], [1.939, 1.211, 6.543], [9.533, 1.659, 7.968], [5.215, 9.165, 4.085], [3.064, 2.568, 1.494], [1.718, 7.466, 0.517], [5.393, 7.884, 7.031], [9.429, 4.538, 4.557], [0.545, 6.883, 5.699], [2.628, 0.755, 3.726], [2.79, 8.716, 5.702], [8.282, 5.278, 7.067]], "O": [[1.62, 2.511, 8.921], [7.996, 9.844, 1.922], [8.987, 7.317, 1.284], [1.06, 2.981, 3.244], [6.157, 6.825, 2.306], [0.789, 4.451, 6.998], [8.231, 2.015, 0.506], [3.819, 9.56, 1.648], [7.099, 5.485, 9.723], [3.609, 3.348, 5.504], [5.097, 1.644, 2.93], [6.056, 6.45, 4.788], [7.241, 4.305, 3.054], [9.097, 9.504, 9.437], [6.616, 8.095, 9.742], [8.47, 2.132, 3.304], [0.329, 9.547, 4.965], [0.761, 7.764, 3.142], [2.795, 4.864, 9.585], [9.153, 4.312, 9.41], [6.903, 3.207, 8.256], [4.454, 9.587, 8.987], [0.516, 5.357, 2.023], [4.821, 0.842, 6.557], [7.241, 3.277, 5.525], [5.656, 4.999, 6.914], [0.496, 1.086, 1.791], [9.289, 7.049, 8.719], [4.507, 4.396, 3.336], [6.897, 0.648, 8.663], [4.113, 2.405, 8.412], [2.087, 5.148, 3.988], [1.666, 9.761, 9.005], [8.264, 7.956, 4.275], [5.62, 3.516, 0.991]], "Si": [[8.112, 3.5, 4.142], [1.85, 1.782, 2.524], [0.53, 6.982, 1.746], [5.188, 6.389, 6.23], [1.875, 0.091, 5.206], [4.594, 2.964, 2.159], [8.508, 5.684, 8.739], [8.426, 0.979, 8.996], [7.027, 4.121, 6.913], [9.755, 5.348, 6.075], [3.4, 4.713, 4.755], [2.748, 6.439, 9.36], [2.236, 7.203, 6.264], [4.231, 0.197, 3.107], [9.861, 8.025, 4.516], [0.737, 4.531, 3.401], [1.208, 1.109, 8.058], [5.253, 8.17, 8.695], [8.822, 1.261, 1.982]]}}, "run_times": ["a learned potential's quench at 7 K/ps in LAMMPS, 4 melts to a run, 4 runs (400 atoms): 3,858 to 5,163 s each on 4 vCPUs (AMD EPYC).", "a learned potential's quench of 6 small cells in LAMMPS (80 atoms): 216 s on 4 vCPUs (AMD EPYC).", "r²SCAN relaxation, 6 runs (80 atoms): 24 to 56 s each on 16 vCPUs (Intel Xeon).", "r²SCAN single point, 6 runs (80 atoms): 7 to 13 s each on 16 vCPUs (Intel Xeon).", "HSE06 single point, 6 runs (80 atoms): 21 to 51 s each on 16 vCPUs (Intel Xeon)."]}